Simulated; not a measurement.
{"formula": "Tc(SeO3)2", "space_group": "P2_1/c", "property": "magnetic ground state among collinear orders", "method": {"name": "r²SCAN", "program": "dft", "known_error": "On insulators without a U in our tests, it told rightly whether a magnet has a net moment or is an antiferromagnet in 124 of 135, missed measured ordered moments by 0.4 μB on average, and gave an order to 9 of 22 that really have none. Its competing phases and elements may have used any of our builds. Put on one zero, their energies agreed within 0.13 meV per atom in nine of ten, but about one magnetic run in fifty ended in another state."}, "notes": ["The moments are spins alone, and a site's is that within a sphere whose radius is about 0.4 of its atom's shortest bond. That holds only a third to three quarters of a 4d or 5d ion's spin.", "A label such as O1 counts that element's sites, in the structure's order."], "caution": "Some of these results are doubtful; see the notes after them.", "values": {"magnetic_order": "antiferromagnetic", "kind_of_order_is_decided_in_this_method": true, "net_moment_μB_per_formula_unit": 0.0, "site_moments_μB": {"Tc": [1.69, -1.69], "O1": [0.04, -0.04], "O2": [0.04, -0.04], "O3": [0.04, -0.04]}, "list_of_orders": [{"order": "the ground state's order (spins opposed in all of the Tc–Tc pairs at 5.26 Å, all at 5.81 Å and none at 7.15 Å)", "energy_meV_per_magnetic_atom": -12.7}, {"order": "spins opposed in all of the Tc–Tc pairs at 5.26 Å, half at 5.81 Å and none at 7.15 Å", "energy_meV_per_magnetic_atom": -11.4}, {"order": "spins opposed in all of the Tc–Tc pairs at 5.26 Å, half at 5.81 Å and all at 7.15 Å", "energy_meV_per_magnetic_atom": -11.2}, {"order": "spins opposed in all of the Tc–Tc pairs at 5.26 Å, none at 5.81 Å and none at 7.15 Å", "energy_meV_per_magnetic_atom": -9.6}, {"order": "parallel spins", "energy_meV_per_magnetic_atom": 0}]}, "structure": {"cell": {"a": 5.265, "b": 7.145, "c": 9.184, "beta": 124.1}, "sites": [["Tc", "2a", 0, 0, 0], ["Se", "4e", 0.3115, 0.1748, 0.7991], ["O", "4e", 0.1979, 0.0968, 0.2452], ["O", "4e", 0.303, 0.7123, 0.5928], ["O", "4e", 0.2874, 0.1612, 0.9786]], "relaxed_in": "r²SCAN", "starting_structure": "a guess, made by putting other elements into another crystal's structure, and relaxing or resizing it with learned potentials"}, "ground_state": {"method": "r²SCAN", "program": "dft", "energy_above_hull_meV_per_atom": 0}, "notes_on_the_results": {"notes": ["By their coarse meshes of k-points, the list's energies can be several meV off.", "Spins are opposed in all of the Tc–Tc pairs at 5.27 Å and in all at 5.82 Å. The spins form alternating (1 0 −2) layers, 4.3 Å apart.", "This is the lowest state found from nine collinear starts. The list's distances and energies, per Tc, are from rougher runs with fewer k-points, on the structure relaxed from parallel spins. With the two compared states relaxed and with the full k-points, this state lies 13.4 meV per Tc below parallel spins. The list leaves out further states, from −4.0 up.", "Without a U, the gap in r²SCAN of a compound with moments on an open d shell can be several times too narrow."]}}